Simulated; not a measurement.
{"material": "P6/mmm TaB₂(10-12) on Pa-3 MgTe₂(100)", "family": "metals on semiconductors and insulators", "design": {"substrate": "MgTe2", "film": "TaB2", "fit": 1}, "method": "One abrupt interface between two stoichiometric slabs in vacuum, at 0 K, with the film strained to the substrate. Indices are on the axes of each space group's standard setting. Each crystal was relaxed beforehand in r²SCAN+rVV10 in VASP. The learned potential PET-MAD ranked its faces and endings, and with D3 chose the arrangement, and but for magnetic metals and some other magnets set the film's thinning and inner displacements and each slab's far face, which DFT holds as they are. r²SCAN+rVV10 in our DFT code (PAW, 480 eV, dipole correction) relaxed up to 6 Å on each side of the interface, and the same atoms of each slab alone, for up to three pairs of endings. The values are those of the pair with the highest work of separation less the cost of its two cuts, which is the potential's less what the bare slabs gain in DFT. Band edges are those of the unstrained bulk crystals in HSE06, plus any spin–orbit shift from r²SCAN in VASP, lined up by the atoms' potentials in each slab's middle, and followed to the interface along any field there.", "check_against_measurements": {"summary": "The barriers were compared with published measurements on 249 pairs, whatever face was measured and with a pair's two barriers related by its measured gap, and were 0.45 eV off for electrons and 0.53 for holes (root mean square), with the largest misses on wide gaps. Their differences between two substrates under one metal beat predicting none, though for electrons only narrowly without the gaps of over 5 eV, but those between two metals on one substrate didn't: they were 0.44 eV off against 0.38, though 70% of those measured at 0.2 eV or more had the right sign. The works were compared with those of 62 pairs, mostly from liquid drops on ceramics or glass and then raised by 28% (the median by which the solid metals' calculated surface energies exceed their liquids' measured surface tensions), and were 0.76 J/m² too high on average, most of all on nitrides, SiC and diamond, and their differences were worse than predicting none (1.04 against 0.54 J/m²). The dipole is unchecked. Where two metals' barriers were calculated to differ by 0.65 eV or more, the measured difference was typically a third of that, so a ranking of metals is the calculation's, and may not hold in real contacts. The 25 electron barriers that were calculated at 0.6 eV or less, with 1.5 eV or more for holes, were 0.5 eV too low on average. About a fifth of the library was added after this comparison: most of its magnets, ordered alloys and semimetals, every crystal of over 24 atoms, and those with Pr, Nd or a noble gas. Eleven electron barriers with those metals, seven of them Cr's, were then 0.77 eV off, or 0.43 without Cr on BN, which was 2.2 eV too low. Three more were stopped unfinished.", "properties": {"electron barrier": {"bar": "missed, with an error in a change of substrate of 0.63 eV, against a bar of 0.40 and 1.31 for predicting no change", "least_change_taken_as_resolved": "0.65 eV"}, "hole barrier": {"bar": "missed, with an error in a change of substrate of 0.80 eV, against a bar of 0.40 and 1.71 for predicting no change", "least_change_taken_as_resolved": "0.8 eV"}}, "failed": {"a barrier's change between two metals on one substrate": "an error of 0.44 eV, against a bar of 0.40 and 0.38 for predicting no change", "work of separation": "an error in a change of 1.04 J/m², against a bar of 0.45 and 0.54 for predicting no change"}}, "known_limit": "Against measurements of liquid metals on crystals with a gap, this method's works of separation did worse than predicting no change. They are those of ideal, clean faces, and can be many times the measured ones, above all on diamond, SiC and nitrides.", "warnings": ["Nothing tests how far the two crystals would react in time, or whether this interface could be grown. Other faces, endings or oxygen contents can give very different values."], "caution": "Some of these results are doubtful; see the notes after them.", "substrate": {"formula": "MgTe2", "space_group": "Pa-3", "lattice_lengths_A": [7.043, 7.043, 7.043], "face": "(100)", "cells_in_the_ending": 1, "outer_planes_before_relaxing": "Te₂, Mg₂ at 0.8 Å, Te₂ at 1.6 Å", "on_the_relaxed_bare_face": "each element's outermost atom lies at a depth of 0.0 Å for Te and 1.1 Å for Mg", "hse06_gap_eV": 1.74, "r2scan_rvv10_gap_without_spin_orbit_coupling_eV": 1.33, "spin_orbit_coupling_included": true, "bare_ionisation_energy_eV": 5.52, "bare_electron_affinity_eV": 3.77}, "film": {"formula": "TaB2", "space_group": "P6/mmm", "lattice_lengths_A": [3.082, 3.082, 3.31], "face": "(10-12)", "cells_in_the_ending": 1, "outer_planes_before_relaxing": "Ta, B at 0.5 Å, B at 0.9 Å, Ta at 1.4 Å", "on_the_relaxed_bare_face": "each element's outermost atom lies at a depth of 0.0 Å for Ta and 0.1 Å for B", "note": "The lattice lengths are the unstrained crystal's, and the bare levels the strained film's.", "bare_work_function_eV": 4.11}, "fit": "5 cells of TaB₂(10-12) on 2 of MgTe₂(100), with [4-2-2-3] along [010], in 99.2 Å² and 204 atoms; the film is strained by +2.2% and +0.3% in the plane and −0.5% along its normal", "values": {"electron_barrier_eV": 0.77, "hole_barrier_eV": 0.98, "work_of_separation_J_per_m2": 1.78, "shortest_distance_across_A": 2.53, "interface_dipole_eV": -0.43}, "standard_errors": {}, "definitions": {"electron_barrier_eV": "The substrate's conduction edge less the Fermi level.", "hole_barrier_eV": "The Fermi level less the substrate's valence edge.", "work_of_separation_J_per_m2": "The energy to part the interface into two relaxed slabs, with the film still strained.", "shortest_distance_across_A": "The shortest distance between an atom of the substrate and one of the film.", "interface_dipole_eV": "How far joining raises the film's levels against the substrate's, from where a common vacuum level puts them."}, "search": ["the learned potential PET-MAD, with D3's dispersion, relaxed 32 placings of 2 pairs of endings, and has a work of separation of 1.89 J/m² for this one", "MgTe₂ ends, before relaxing and in one cell of its face, in Te₂, Mg₂ at 0.8 Å, Te₂ at 1.6 Å", "TaB₂ ends, before relaxing and in one cell of its face, in Ta, B at 0.5 Å, B at 0.9 Å, Ta at 1.4 Å"], "other_endings": ["in the same DFT with TaB₂ ending in B, B at 0.5 Å, Ta at 0.9 Å, B at 1.4 Å, which ranks 0.87 J/m² behind: electron barrier 1.07 eV, hole barrier 0.67 eV, dipole +0.14 eV and work of separation 0.94 J/m², with a bare work function of 4.99 eV for TaB₂ and B–Te nearest across (its joined cell's furthest atom, of Mg, moved 0.66 Å)"], "bonding": "shortest distance across 2.53 Å (B–Mg, the film's atom first); contacts within 1.17 times their covalent radii and 0.7 Å of both atoms' shortest: B–Mg 1.0 per nm² at 2.53 Å, Ta–Te 13.1 per nm² at 2.74–3.17 Å, Ta–Mg 4.0 per nm² at 2.98–3.40 Å", "structure": {"cell_A": [[7.043, 0.0, 0.0], [0.0, 14.086, 0.0], [0.0, 0.0, 48.0]], "symbols": "Te Te Mg Mg Te Te Te Te Mg Mg Te Te Te Te Mg Mg Te Te Te Te Mg Mg Te Te Te Te Mg Mg Te Te Te Te Mg Mg Te Te Te Te Mg Mg Te Te Te Te Mg Mg Te Te Te Te Mg Mg Te Te Te Te Mg Mg Te Te Te Te Mg Mg Te Te Te Te Mg Mg Te Te Te Te Mg Mg Te Te Te Te Mg Mg Te Te B B Ta B B Ta B B Ta B B Ta B B Ta B B Ta B B Ta B B Ta B B Ta B B Ta B B Ta B B Ta B B Ta B B Ta B B Ta B B Ta B B Ta B B Ta B B Ta B B Ta B B Ta B B Ta B B Ta B B Ta B B Ta B B Ta B B Ta B B Ta B B Ta B B Ta B B Ta B B Ta B B Ta B B Ta B B Ta B B Ta B B Ta B B Ta B B Ta B B Ta", "substrate_atoms": 84, "positions_from_the_learned_potential_A": [[4.35, 6.11, 6.52], [6.22, 2.59, 6.52], [6.91, 14.06, 7.6], [3.66, 3.49, 7.59], [2.73, 0.72, 8.05], [0.8, 4.24, 8.05], [4.34, 4.35, 10.18], [6.22, 0.83, 10.19], [0.04, 3.55, 10.87], [3.48, 0.03, 10.87], [2.72, 2.72, 11.71], [0.8, 6.25, 11.71], [4.32, 6.25, 13.63], [6.25, 2.72, 13.63], [0.0, 0.0, 14.43], [3.52, 3.52, 14.43], [2.72, 0.8, 15.23], [0.8, 4.32, 15.23], [4.32, 4.32, 17.15], [6.25, 0.8, 17.15], [0.0, 3.52, 17.95], [3.52, 0.0, 17.95], [2.72, 2.72, 18.75], [0.8, 6.25, 18.75], [4.32, 6.25, 20.68], [6.25, 2.72, 20.68], [0.0, 0.0, 21.47], [3.52, 3.52, 21.47], [2.72, 0.8, 22.27], [0.8, 4.32, 22.27], [4.32, 4.32, 24.2], [6.25, 0.8, 24.2], [7.03, 3.56, 25.03], [3.57, 14.08, 24.96], [2.71, 2.73, 25.77], [0.83, 6.35, 25.93], [4.57, 5.84, 28.14], [6.34, 2.86, 27.73], [6.51, 0.14, 27.65], [3.78, 3.22, 28.45], [1.88, 1.14, 28.81], [1.36, 4.72, 29.64], [4.35, 13.15, 6.52], [6.22, 9.63, 6.52], [6.91, 7.02, 7.6], [3.66, 10.53, 7.59], [2.73, 7.76, 8.05], [0.8, 11.29, 8.05], [4.34, 11.39, 10.18], [6.22, 7.88, 10.19], [0.04, 10.59, 10.87], [3.48, 7.07, 10.87], [2.72, 9.77, 11.71], [0.8, 13.29, 11.71], [4.32, 13.29, 13.63], [6.25, 9.77, 13.63], [0.0, 7.04, 14.43], [3.52, 10.56, 14.43], [2.72, 7.84, 15.23], [0.8, 11.36, 15.23], [4.32, 11.36, 17.15], [6.25, 7.84, 17.15], [0.0, 10.56, 17.95], [3.52, 7.04, 17.95], [2.72, 9.77, 18.75], [0.8, 13.29, 18.75], [4.32, 13.29, 20.68], [6.25, 9.77, 20.68], [0.0, 7.04, 21.47], [3.52, 10.56, 21.47], [2.72, 7.84, 22.27], [0.8, 11.36, 22.27], [4.32, 11.36, 24.2], [6.25, 7.84, 24.2], [0.06, 10.49, 24.81], [3.49, 7.1, 24.96], [2.72, 9.76, 25.85], [0.87, 13.17, 25.53], [4.05, 13.27, 27.72], [5.76, 9.6, 28.71], [7.0, 7.05, 28.7], [3.62, 11.39, 29.65], [2.7, 7.95, 29.69], [0.83, 12.04, 28.95], [1.85, 6.36, 41.48], [1.86, 4.6, 41.23], [6.88, 5.61, 40.67], [4.68, 6.71, 40.45], [4.64, 4.96, 39.99], [2.54, 6.01, 39.31], [0.37, 7.1, 38.89], [0.38, 5.34, 38.43], [5.29, 6.4, 38.0], [1.76, 4.65, 37.5], [1.74, 2.89, 37.05], [1.01, 6.78, 36.6], [5.91, 7.85, 36.14], [5.88, 6.1, 35.66], [2.34, 4.36, 35.16], [0.2, 5.42, 34.72], [0.19, 3.68, 34.25], [6.48, 7.55, 33.82], [2.96, 5.8, 33.29], [4.36, 6.87, 32.86], [0.8, 5.1, 32.39], [5.78, 6.17, 31.79], [5.71, 4.44, 31.56], [3.68, 5.51, 31.04], [3.26, 9.18, 41.48], [3.27, 7.41, 41.23], [1.24, 8.43, 40.67], [6.09, 9.52, 40.45], [6.05, 7.78, 39.99], [3.95, 8.83, 39.31], [1.78, 9.92, 38.89], [1.79, 8.15, 38.43], [6.7, 9.22, 38.0], [3.17, 7.46, 37.5], [3.15, 5.71, 37.05], [2.42, 9.6, 36.6], [0.28, 10.67, 36.14], [0.25, 8.91, 35.68], [3.74, 7.16, 35.17], [1.6, 8.23, 34.74], [1.58, 6.48, 34.25], [0.86, 10.37, 33.85], [4.37, 8.62, 33.34], [5.78, 9.68, 32.91], [2.21, 7.95, 32.46], [0.16, 8.98, 31.89], [0.05, 7.27, 31.56], [5.08, 8.35, 31.14], [4.67, 11.99, 41.48], [4.68, 10.23, 41.23], [2.65, 11.24, 40.67], [0.45, 12.34, 40.45], [0.42, 10.6, 39.99], [5.36, 11.65, 39.31], [3.19, 12.74, 38.89], [3.19, 10.97, 38.43], [1.06, 12.04, 38.0], [4.58, 10.28, 37.5], [4.56, 8.53, 37.05], [3.83, 12.42, 36.6], [1.69, 13.49, 36.14], [1.66, 11.74, 35.68], [5.16, 9.99, 35.2], [3.03, 11.06, 34.75], [3.0, 9.3, 34.29], [2.29, 13.19, 33.83], [5.8, 11.43, 33.34], [0.16, 12.49, 32.89], [3.65, 10.77, 32.52], [1.58, 11.77, 31.96], [1.5, 10.06, 31.6], [6.52, 11.05, 31.13], [6.08, 0.73, 41.48], [6.08, 13.05, 41.23], [4.06, 14.06, 40.67], [1.86, 1.07, 40.45], [1.83, 13.42, 39.99], [6.77, 0.38, 39.31], [4.6, 1.47, 38.89], [4.6, 13.79, 38.43], [2.47, 0.77, 38.0], [5.99, 13.1, 37.5], [5.97, 11.35, 37.05], [5.24, 1.15, 36.6], [3.1, 2.22, 36.13], [3.07, 0.48, 35.67], [6.58, 12.81, 35.19], [4.44, 13.88, 34.72], [4.43, 12.13, 34.29], [3.69, 1.93, 33.81], [0.17, 0.16, 33.31], [1.56, 1.22, 32.88], [5.08, 13.56, 32.46], [3.03, 0.48, 31.84], [2.93, 12.85, 31.58], [0.93, 13.86, 31.09], [0.44, 3.54, 41.48], [0.45, 1.78, 41.23], [5.47, 2.79, 40.67], [3.27, 3.89, 40.45], [3.23, 2.15, 39.99], [1.13, 3.2, 39.31], [6.0, 4.28, 38.89], [6.01, 2.52, 38.43], [3.88, 3.59, 38.0], [0.35, 1.83, 37.5], [0.33, 0.08, 37.05], [6.65, 3.96, 36.6], [4.5, 5.03, 36.13], [4.48, 3.29, 35.66], [0.93, 1.54, 35.18], [5.84, 2.61, 34.72], [5.83, 0.85, 34.27], [5.07, 4.75, 33.8], [1.57, 2.99, 33.31], [2.97, 4.06, 32.84], [6.44, 2.29, 32.47], [4.41, 3.32, 31.66], [4.35, 1.58, 31.54], [2.26, 2.57, 31.15]], "relaxed_positions_A": [[4.35, 6.11, 6.52], [6.22, 2.59, 6.52], [6.91, 14.06, 7.6], [3.66, 3.49, 7.59], [2.73, 0.72, 8.05], [0.8, 4.24, 8.05], [4.34, 4.35, 10.18], [6.22, 0.83, 10.19], [0.04, 3.55, 10.87], [3.48, 0.03, 10.87], [2.72, 2.72, 11.71], [0.8, 6.25, 11.71], [4.32, 6.25, 13.63], [6.25, 2.72, 13.63], [0.0, 0.0, 14.43], [3.52, 3.52, 14.43], [2.72, 0.8, 15.23], [0.8, 4.32, 15.23], [4.32, 4.32, 17.15], [6.25, 0.8, 17.15], [0.0, 3.52, 17.95], [3.52, 0.0, 17.95], [2.72, 2.72, 18.75], [0.8, 6.25, 18.75], [4.32, 6.25, 20.68], [6.25, 2.72, 20.68], [0.0, 0.0, 21.47], [3.52, 3.52, 21.47], [2.72, 0.8, 22.27], [0.8, 4.32, 22.27], [4.32, 4.32, 24.2], [6.25, 0.8, 24.2], [7.03, 3.55, 25.03], [3.57, 14.09, 24.96], [2.71, 2.74, 25.77], [0.83, 6.34, 25.93], [4.56, 5.88, 28.07], [6.33, 2.84, 27.69], [6.52, 0.15, 27.69], [3.79, 3.29, 28.46], [1.95, 1.13, 28.87], [1.32, 4.69, 29.71], [4.35, 13.15, 6.52], [6.22, 9.63, 6.52], [6.91, 7.02, 7.6], [3.66, 10.53, 7.59], [2.73, 7.76, 8.05], [0.8, 11.29, 8.05], [4.34, 11.39, 10.18], [6.22, 7.88, 10.19], [0.04, 10.59, 10.87], [3.48, 7.07, 10.87], [2.72, 9.77, 11.71], [0.8, 13.29, 11.71], [4.32, 13.29, 13.63], [6.25, 9.77, 13.63], [0.0, 7.04, 14.43], [3.52, 10.56, 14.43], [2.72, 7.84, 15.23], [0.8, 11.36, 15.23], [4.32, 11.36, 17.15], [6.25, 7.84, 17.15], [0.0, 10.56, 17.95], [3.52, 7.04, 17.95], [2.72, 9.77, 18.75], [0.8, 13.29, 18.75], [4.32, 13.29, 20.68], [6.25, 9.77, 20.68], [0.0, 7.04, 21.47], [3.52, 10.56, 21.47], [2.72, 7.84, 22.27], [0.8, 11.36, 22.27], [4.32, 11.36, 24.2], [6.25, 7.84, 24.2], [0.06, 10.49, 24.82], [3.49, 7.07, 24.98], [2.73, 9.76, 25.85], [0.87, 13.19, 25.53], [4.07, 13.24, 27.68], [5.74, 9.61, 28.74], [7.0, 7.05, 28.77], [3.54, 11.38, 29.66], [2.73, 7.87, 29.78], [0.8, 12.04, 28.98], [1.83, 6.37, 41.54], [1.84, 4.61, 41.29], [6.85, 5.62, 40.72], [4.66, 6.72, 40.5], [4.62, 4.97, 40.05], [2.52, 6.02, 39.37], [0.35, 7.11, 38.95], [0.35, 5.35, 38.48], [5.27, 6.41, 38.05], [1.74, 4.66, 37.56], [1.72, 2.9, 37.1], [0.99, 6.79, 36.65], [5.9, 7.85, 36.18], [5.87, 6.1, 35.72], [2.32, 4.37, 35.23], [0.19, 5.43, 34.77], [0.18, 3.68, 34.3], [6.5, 7.56, 33.89], [2.96, 5.8, 33.33], [4.36, 6.86, 32.91], [0.8, 5.11, 32.46], [5.79, 6.16, 31.82], [5.74, 4.43, 31.61], [3.7, 5.45, 31.09], [3.24, 9.19, 41.54], [3.24, 7.42, 41.29], [1.22, 8.43, 40.72], [6.06, 9.53, 40.5], [6.03, 7.79, 40.05], [3.93, 8.84, 39.37], [1.76, 9.93, 38.95], [1.76, 8.16, 38.48], [6.67, 9.23, 38.05], [3.15, 7.47, 37.56], [3.13, 5.72, 37.1], [2.4, 9.61, 36.65], [0.26, 10.68, 36.19], [0.24, 8.92, 35.73], [3.73, 7.17, 35.25], [1.6, 8.24, 34.8], [1.58, 6.49, 34.3], [0.87, 10.38, 33.92], [4.38, 8.61, 33.38], [5.78, 9.68, 32.94], [2.22, 7.95, 32.53], [0.18, 8.98, 31.93], [0.06, 7.28, 31.58], [5.11, 8.33, 31.18], [4.65, 12.0, 41.54], [4.65, 10.24, 41.29], [2.63, 11.25, 40.72], [0.43, 12.35, 40.5], [0.39, 10.61, 40.05], [5.34, 11.66, 39.37], [3.16, 12.75, 38.95], [3.17, 10.98, 38.48], [1.04, 12.05, 38.05], [4.55, 10.29, 37.56], [4.54, 8.54, 37.1], [3.81, 12.42, 36.65], [1.68, 13.5, 36.18], [1.65, 11.75, 35.74], [5.15, 9.99, 35.26], [3.02, 11.06, 34.8], [3.0, 9.3, 34.33], [2.28, 13.2, 33.89], [5.8, 11.43, 33.38], [0.15, 12.5, 32.92], [3.65, 10.76, 32.57], [1.6, 11.77, 31.99], [1.51, 10.07, 31.65], [6.55, 11.05, 31.17], [6.06, 0.73, 41.54], [6.06, 13.06, 41.29], [4.04, 14.07, 40.72], [1.84, 1.08, 40.5], [1.8, 13.43, 40.05], [6.75, 0.39, 39.37], [4.57, 1.48, 38.95], [4.58, 13.8, 38.48], [2.45, 0.78, 38.05], [5.96, 13.11, 37.56], [5.95, 11.35, 37.1], [5.22, 1.16, 36.65], [3.08, 2.23, 36.17], [3.06, 0.49, 35.72], [6.56, 12.81, 35.25], [4.44, 13.88, 34.77], [4.42, 12.13, 34.33], [3.68, 1.94, 33.88], [0.17, 0.17, 33.35], [1.57, 1.24, 32.9], [5.08, 13.55, 32.53], [3.07, 0.47, 31.88], [2.94, 12.85, 31.62], [0.97, 13.85, 31.14], [0.42, 3.55, 41.54], [0.43, 1.79, 41.29], [5.44, 2.8, 40.72], [3.25, 3.9, 40.5], [3.21, 2.16, 40.05], [1.11, 3.21, 39.37], [5.98, 4.29, 38.95], [5.99, 2.53, 38.48], [3.86, 3.6, 38.05], [0.33, 1.84, 37.56], [0.31, 0.09, 37.1], [6.62, 3.97, 36.65], [4.48, 5.04, 36.17], [4.47, 3.29, 35.73], [0.93, 1.55, 35.24], [5.83, 2.62, 34.74], [5.83, 0.87, 34.31], [5.07, 4.76, 33.87], [1.56, 2.99, 33.35], [2.96, 4.06, 32.92], [6.43, 2.3, 32.52], [4.55, 3.26, 31.43], [4.39, 1.57, 31.6], [2.34, 2.57, 31.19]], "largest_force_eV_per_A": 0.05}, "notes_on_the_results": {"warnings": ["The joined cell has rearranged, moving an atom of Mg in MgTe₂ by 1.4 Å, and another search could end elsewhere."]}, "run_times": ["structure search with the learned potential PET-MAD and D3 (204 atoms): 385 s on 16 vCPUs (AMD EPYC).", "r²SCAN+rVV10 potentials and edges of a bulk crystal in our DFT code (12 atoms): 6 s on 16 vCPUs (AMD EPYC).", "HSE06 band edges of a bulk crystal in our DFT code (12 atoms): 18 s on 16 vCPUs (AMD EPYC).", "r²SCAN+rVV10 relaxation of a slab in our DFT code, 5 runs (84 to 204 atoms): 67 to 573 s each on 16 vCPUs (Intel Xeon).", "r²SCAN+rVV10 single point of a slab in our DFT code, 5 runs (84 to 204 atoms): 58 to 758 s each on 16 vCPUs (Intel Xeon)."]}